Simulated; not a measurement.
{"series": "On the (100) face of a rock-salt oxide, TiCl₄ converts the oxide: a metal atom leaves with Cl ligands, and the rest of the reagent stays", "what_changes": "the compound", "about": "These values are gathered from the members' own records, and the series may have further members that aren't given here. A pair of members is compared in the methods that have both. The methods disagree on it if two put it in opposite orders, each by more than any stated margin, and it's otherwise too close to tell if one is within that margin. Signs are counted likewise. A percentage is null where the mean size is within the margin. Agreement between methods doesn't show that they're right.", "quantities": [{"quantity": "the energy of the conversion, in eV", "methods_and_checks": ["A model of a step in thermal atomic layer etching. Materials and reagents are varied systematically, so this pair needn't be a known or workable etch. Each value is the energy of its equation's right side less the left, so a large positive one is a very unfavourable step. What isn't in square brackets is a gas. Each gas is the one written molecule, though some would condense or form dimers, as those of Al and Ga do strongly. A conversion counts from the free reagent and the bare surface, so it includes the binding of all that stays. The merely adsorbed reagent may lie far lower, so a negative value doesn't show that the oxide is etched. Plane-wave PAW DFT, with no zero-point terms. Learned potentials proposed the structures, r²SCAN+rVV10 converged them, and any other method is a single point on those. RPBE has no dispersion term, so can put a state that dispersion binds, as it does a large adsorbed molecule, far too high. This sort of step hasn't been checked against measurements on surfaces. With two or more ligands on the atom, one search alone can miss a far lower form. "], "members": [{"member": "CaO", "note": "[surface] + TiCl₄ → [converted surface, 2 Cl] + CaCl₂.", "r²SCAN+rVV10": -2.17, "HSE06-D3(BJ)": -2.48, "rev-vdW-DF2": -1.81, "RPBE": -1.98, "ωB97M-V": -2.45}, {"member": "CoO", "note": "[surface] + TiCl₄ → [converted surface, 2 Cl] + CoCl₂. HSE06-D3(BJ) and rev-vdW-DF2 are less sure here. Its own record lists a doubt.", "r²SCAN+rVV10": -1.12, "HSE06-D3(BJ)": -1.35, "rev-vdW-DF2": -1.22, "RPBE": -0.73}, {"member": "MgO", "note": "[surface] + TiCl₄ → [converted surface, 2 Cl] + MgCl₂.", "r²SCAN+rVV10": -0.56, "HSE06-D3(BJ)": -0.88, "rev-vdW-DF2": -0.4, "RPBE": -0.08, "ωB97M-V": -0.77}, {"member": "NiO", "note": "[surface] + TiCl₄ → [converted surface, 2 Cl] + NiCl₂. HSE06-D3(BJ) is less sure here.", "r²SCAN+rVV10": -0.79, "HSE06-D3(BJ)": -1.16, "rev-vdW-DF2": -0.97, "RPBE": -0.58, "ωB97M-V": -0.97}], "agreement": {"margin": 0.03, "all methods but RPBE": {"on_each_member's_sign": {"agree": 4, "disagree": 0}, "on_each_pair's_order": {"agree": 6, "disagree": 0}}, "all methods": {"on_each_member's_sign": {"agree": 4, "disagree": 0}, "on_each_pair's_order": {"agree": 6, "disagree": 0}}, "HSE06-D3(BJ) against r²SCAN+rVV10": {"on_each_member's_sign": {"agree": 4, "disagree": 0}, "on_each_pair's_order": {"agree": 6, "disagree": 0}, "mean_difference": -0.307, "mean_absolute_difference_as_percent_of_the_mean_size": 26.5, "mean_absolute_difference_in_changes_between_members_as_percent_of_their_mean_size": 8.3}, "rev-vdW-DF2 against r²SCAN+rVV10": {"on_each_member's_sign": {"agree": 4, "disagree": 0}, "on_each_pair's_order": {"agree": 6, "disagree": 0}, "mean_difference": 0.06, "mean_absolute_difference_as_percent_of_the_mean_size": 17.2, "mean_absolute_difference_in_changes_between_members_as_percent_of_their_mean_size": 36.4}, "ωB97M-V against r²SCAN+rVV10": {"on_each_member's_sign": {"agree": 3, "disagree": 0}, "on_each_pair's_order": {"agree": 3, "disagree": 0}, "mean_difference": -0.223, "mean_absolute_difference_as_percent_of_the_mean_size": 19.0, "mean_absolute_difference_in_changes_between_members_as_percent_of_their_mean_size": 6.2}, "RPBE against r²SCAN+rVV10": {"on_each_member's_sign": {"agree": 4, "disagree": 0}, "on_each_pair's_order": {"agree": 6, "disagree": 0}, "mean_difference": 0.318, "mean_absolute_difference_as_percent_of_the_mean_size": 27.4, "mean_absolute_difference_in_changes_between_members_as_percent_of_their_mean_size": 20.3}}}]}